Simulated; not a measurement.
{"formula": "LiMg4Fe2H13", "space_group": "P6_3/mmc", "property": "effective masses", "method": {"name": "r²SCAN without spin–orbit coupling or phonons, as the bare bands' conductivity masses, averaged over each edge's carriers at 300 K", "program": "The DFT code and BoltzTraP2 26.3.1"}, "notes": ["A carrier's mass is the harmonic mean over directions.", "The distance to the next band is the least at one k-point, among the states within 0.1 eV of the edge.", "The remaining notes are on the crystal's structure and ground state.", "The gap in r²SCAN is typically 20 to 30% too narrow, by our tests."], "caution": "Some of these results are doubtful; see the notes after them.", "values": {"electron_mass_mₑ": 1.0, "electron_masses_by_direction_mₑ": {"in the ab plane": 0.97, "along c": 1.3}, "electron_density_of_states_mass_mₑ": 2.2, "effective_density_of_conduction_states_at_300_K_per_cm3": 8.3e+19, "conduction_bottom_at": "M", "distance_to_the_next_conduction_band_eV": 0.0, "hole_mass_mₑ": 15, "hole_masses_by_direction_mₑ": {"in the ab plane": 12, "along c": 29}, "hole_density_of_states_mass_mₑ": 22, "effective_density_of_valence_states_at_300_K_per_cm3": 2.7e+21, "valence_top_at": "M", "distance_to_the_next_valence_band_eV": 0.0}, "structure": {"cell": {"a": 4.495, "c": 17.823}, "sites": [["Li", "2c", "1/3", "2/3", 0.25], ["Mg", "4e", 0, 0, 0.1471], ["Mg", "4f", "1/3", "2/3", 0.5525], ["Fe", "4f", "1/3", "2/3", 0.1032], ["H", "2b", 0, 0, 0.25], ["H", "12k", 0.1716, 0.3432, 0.0527], ["H", "12k", 0.4933, 0.9866, 0.1556]], "relaxed_in": "r²SCAN", "starting_structure": "a guess, made by putting other elements into another crystal's structure, and relaxing or resizing it with learned potentials"}, "ground_state": {"method": "r²SCAN", "program": "dft", "energy_above_hull_meV_per_atom": 4, "magnetic_order": "none"}, "notes_on_the_results": {"notes": ["The gap of these bands, 2.51 eV, is well under HSE06's with spin–orbit coupling, 4.26, but HSE06 can overstate the gaps of such compounds, so either may be the nearer."], "on_the_method": {"known_error": "We have no test on bands as narrow as its holes', whose masses depend strongly on the functional, and whose real carriers often hop as small polarons."}}, "run_times": {"this_property": ["r²SCAN single point with band energies, 6 runs (40 atoms, 50 k-points): from 4 s (bands at 24 k-points) to 25 s (bands at 320 k-points) on 16 vCPUs, summing to 75 s.", "BoltzTraP2, band interpolation and Boltzmann transport (40 atoms, 14 bands, 186 irreducible k-points): 25 s on 4 vCPUs (AMD EPYC).", "Together these used 22 vCPU-minutes."]}}